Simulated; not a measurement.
{"property": "nucleation of a metal on a surface: a small cluster, flat against heaped", "metal": "Sn", "atoms": 2, "substrate": "bare cubic TaN(100), distorted", "series": ["Sn clusters on bare cubic TaN(100), distorted, by the number of atoms", "Clusters of 2 atoms on bare cubic TaN(100), distorted, by the metal", "Clusters of 2 Sn atoms, by the substrate"], "slab": "The slab was cut from the bulk crystal, with 3 atomic layers. The lowest is held at the bulk's places. Its cell has 96 atoms. Real cubic TaN has vacancies. This perfect, thin slab distorts, which in r²SCAN+rVV10 lifts one top N in four and lowers the energy by about 0.17 eV for each top Ta. That pattern is this cell's, not a measured one, and another functional or an adsorbate can change it. ", "method": "Plane-wave PAW DFT, with a dipole correction, a 3×3 k-mesh and 0.15 eV of Gaussian smearing, from which the energies are extrapolated to none. PBEsol (cutoff 510 eV) chose the structures. r²SCAN+rVV10 (510 eV) and RPBE (510 eV) relaxed those again wherever they give a value, with no wider search. All are on r²SCAN+rVV10's lattice. In the DFT code each final energy had a search for lower electronic states with collinear spins, which doesn't try every magnetic order. There is no spin–orbit, zero-point or thermal term, and no vibrations were calculated. The free atom is in each method's lowest state, which needn't be the real atom's.", "search": "The learned potentials PET-MAD-S v1.6.0 and PET-OMat-S v1.0.0 (with D3) and a third one relaxed 350 random, grown and altered starts, and any that split or came within 4.3 Å of its periodic image was dropped. PBEsol at 450 eV on a 2×2 k-mesh shifted off Γ began to relax 11 of their low structures, and went on with 4, of which 1 had the full settings. A potential also chose some of the relaxations' steps, but every structure here ends on DFT's own forces (at most 0.06 eV/Å, or 0.08 in the other relaxed methods).", "definitions": "A cluster is heaped if an atom sits on top of others, or stands over 1.2 Å above one and clearly further from the slab, so an upright one counts. Any other is called flat, and can be tilted, puckered or even three-dimensional. Either may be a saddle. One under which a bond of the slab has parted counts apart, as reacted. Reactions, alloying and defects weren't searched for. But for their difference, the energies are of the lower of flat and heaped, and a positive binding is a gain.", "known_errors": "This method missed our own marks against measurements. In r²SCAN+rVV10, dimers' binding on metals had a median error of 47% (0.09 eV; always guessing the measured median gives 34%), too strong in 6 of 14, with the right sign in 10 of 11 changes over 0.1 eV. Lone atoms' binding, nearly all on metals, had a median error of 26% (0.53 eV; always guessing the measured median gives 15%), too strong in 21 of 26, with the right sign in 48 of 62 changes over 0.1 eV. Whether the flat cluster of six is the lower gave the observed wetting in 50 of 59 pairs, and wrongly said 'wets' in 9 and 'does not wet' in 0, while guessing that metals alone are wetted gets 50. No nitride, silica or passivated face was among these. A search of twice the effort from another seed, on 25 random pairs of this sort, ended over 0.1 eV lower for 8 of 129 structures and as much higher for 1 (by at most 1.2 eV, or 11% of that one's binding against free atoms). It found 6 forms that the first hadn't, and missed 3. With a denser mesh (and a metal one layer thicker) or a wider sheet, the binding per atom of 12 clusters of four against free atoms moved by at most 0.09 eV (2%). Heaped less flat moved by at most 0.11 eV (10% of its mean size), but for one case whose new search missed the lowest heap, by 2.0 eV.", "doubts": ["Some of these results are doubtful; see the notes after them."], "energies_eV": {"binding per atom, against lone adatoms": {"PBEsol": 0.04, "r²SCAN+rVV10": -0.03, "RPBE": 0.03}, "binding of the last atom, against a lone adatom": {"PBEsol": 0.09, "r²SCAN+rVV10": -0.06, "RPBE": 0.05}, "binding per atom, against free atoms": {"PBEsol": 3.64, "r²SCAN+rVV10": 3.52, "RPBE": 2.69}}, "agreement_on_the_sign": {"binding per atom, against lone adatoms": "too close to tell, as a value is within 0.04 eV of zero"}, "forms_not_found": {"heaped": "Of the heaped structures that PBEsol followed, 3 became flat."}, "structures_in_PBEsol": {"surface_cell_ang": [[12.41, 0.0], [0.0, 12.41]], "flat": {"shape": "a line", "raised_atoms": 0, "distances_between_neighbours_ang": [3.1], "each_atom's_nearest_in_the_slab_ang": ["N 2.28", "N 2.28"], "heights_over_the_clean_slab's_highest_atom_but_H_ang": [1.9, 1.9], "largest_move_of_a_slab_atom_but_H_ang": 0.16, "bader_charge_e": 0.12, "atoms'_Hirshfeld_moments_muB": [0.0, 0.0], "moment_of_the_cell_muB": 0.0, "work_function_eV": 3.63, "binding_within_the_cluster_lifted_off_and_frozen_eV": 2.55, "binding_of_that_frozen_cluster_to_the_slab_eV": 4.73, "distance_to_its_periodic_image_ang": 9.3, "atoms_from_its_middle_ang": ["Sn 0.00 1.55 0.00", "Sn 0.00 -1.55 0.00"], "nearest_slab_atoms_ang": ["N 0.05 1.54 -2.28", "N -0.05 -1.54 -2.28", "Ta -1.69 0.10 -2.22", "Ta 1.69 -0.09 -2.22", "Ta 1.67 -3.03 -2.24", "Ta -1.67 3.03 -2.24", "Ta -1.65 -3.21 -2.26", "Ta 1.65 3.21 -2.27"]}}, "lone_adatom": {"binding_against_the_free_atom_eV": {"PBEsol": 3.59, "r²SCAN+rVV10": 3.55, "RPBE": 2.66}, "in_PBEsol": {"each_atom's_nearest_in_the_slab_ang": ["N 2.23"], "heights_over_the_clean_slab's_highest_atom_but_H_ang": [1.8], "largest_move_of_a_slab_atom_but_H_ang": 0.42, "bader_charge_e": -0.05, "atoms'_Hirshfeld_moments_muB": [0.0], "moment_of_the_cell_muB": 0.0, "work_function_eV": 3.6}}, "free_atom's_unpaired_electrons": {"PBEsol": 2.0, "r²SCAN+rVV10": 2.0, "RPBE": 2.0}, "clean_slab_in_PBEsol": {"work_function_eV": 3.39}, "notes_on_the_results": {"doubts": ["The program questioned the state or energy of the free atom in PBEsol (fractionally_occupied_shell).", "The clean slab is magnetic in r²SCAN+rVV10, which may be an artefact, and the energies there include whatever of that magnetism the metal quenches."]}, "run_times": ["relaxations with a learned potential, and not DFT, 4 runs (97 to 98 atoms): 1 to 14 s each on one shared H100.", "search for a cluster's structures on the learned potential PET-MAD-S v1.6.0, 2 runs (97 to 98 atoms): 146 to 354 s each on 8 vCPUs (Intel Xeon).", "search for a cluster's structures on the learned potential PET-OMat-S v1.0.0, 2 runs (97 to 98 atoms): 104 to 355 s each on 8 vCPUs (AMD EPYC, Intel Xeon).", "PBEsol points of a first look at a cluster, in the DFT code, 3 runs (97 to 98 atoms): 161 to 262 s each on 8 vCPUs (AMD EPYC, AMD EPYC 9755).", "PBEsol points of a first look at a cluster (first steps chosen on PET-MAD-S v1.6.0, corrected to them), in the DFT code, 4 runs (97 to 98 atoms): 163 to 788 s each on 8 vCPUs (AMD EPYC, Intel Xeon).", "PBEsol points of a first look at a cluster (first steps chosen on PET-OMat-S v1.0.0, corrected to them), in the DFT code, 11 runs (97 to 98 atoms): 119 to 449 s each on 8 vCPUs (AMD EPYC, AMD EPYC 9755, Intel Xeon).", "PBEsol points that relax a cluster (first steps chosen on PET-MAD-S v1.6.0, corrected to them), in the DFT code, 3 runs (97 to 98 atoms): 254 to 1,625 s each on 8 vCPUs (AMD EPYC, Intel Xeon).", "PBEsol points that relax a cluster (first steps chosen on PET-OMat-S v1.0.0, corrected to them), in the DFT code, 4 runs (97 to 98 atoms): 152 to 695 s each on 8 vCPUs (Intel Xeon).", "PBEsol points that relax a cluster, in the DFT code (98 atoms): 207 s on 8 vCPUs (AMD EPYC).", "PBEsol points that relax a cluster, with the search for lower states (first steps chosen on PET-MAD-S v1.6.0, corrected to them), in the DFT code, 2 runs (97 to 98 atoms): 574 to 1,153 s each on 32 vCPUs (AMD EPYC, AMD EPYC 9755).", "r²SCAN+rVV10 points that relax a cluster, with the search for lower states (first steps chosen on PET-MAD-S v1.6.0, corrected to them), in the DFT code, 2 runs (97 to 98 atoms): 7,121 to 7,420 s each on 32 vCPUs (AMD EPYC 9755).", "RPBE points that relax a cluster, with the search for lower states (first steps chosen on PET-MAD-S v1.6.0, corrected to them), in the DFT code, 2 runs (97 to 98 atoms): 3,017 to 5,666 s each on 32 vCPUs (Intel Xeon).", "PBEsol single points of a cluster lifted off its slab, with the search for lower states, in the DFT code (2 atoms): 30 s on 8 vCPUs (AMD EPYC 9755).", "r²SCAN+rVV10 relaxation of a clean slab (96 atoms): 7,899 s on 16 vCPUs (AMD EPYC).", "PBEsol relaxation of a clean slab, 2 runs (96 atoms): 656 to 846 s each on 16 vCPUs (AMD EPYC).", "test of whether clusters break a slab's bonds, on the learned potential PET-MAD-S v1.6.0 (100 atoms): 99 s on 4 vCPUs (Intel Xeon).", "test of whether clusters break a slab's bonds, on the learned potential PET-OMat-S v1.0.0 (100 atoms): 82 s on 4 vCPUs (Intel Xeon).", "drawing of a cluster's random starts, 14 runs (97 to 102 atoms): 1 to 3 s each on 4 vCPUs (AMD EPYC, Intel Xeon).", "RPBE relaxation of a clean slab, 2 runs (96 atoms): 694 to 1,090 s each on 16 vCPUs (AMD EPYC).", "PBEsol single point of a clean slab, with the search for lower states, in the DFT code (96 atoms): 674 s on 16 vCPUs (AMD EPYC).", "PBEsol states of a free atom in the DFT code (1 atoms): 78 s on 8 vCPUs (AMD EPYC).", "r²SCAN+rVV10 single point of a clean slab, with the search for lower states, in the DFT code (96 atoms): 1,190 s on 32 vCPUs (AMD EPYC).", "r²SCAN+rVV10 states of a free atom in the DFT code (1 atoms): 259 s on 8 vCPUs (AMD EPYC).", "RPBE single point of a clean slab, with the search for lower states, in the DFT code (96 atoms): 895 s on 16 vCPUs (AMD EPYC).", "RPBE states of a free atom in the DFT code (1 atoms): 86 s on 8 vCPUs (AMD EPYC)."]}